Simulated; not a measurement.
{"title": "Ordered monolayers of R–SH (R = pentafluorophenyl) on bare α-Al₂O₃(0001)", "method": "Plane-wave PAW DFT in VASP 6.6.1, at 0 K with no vibrations. rev-vdW-DF2 relaxed the structures, and r²SCAN+rVV10, optB88-vdW and BEEF-vdW are single points on those. The three vdW-DFs use VASP's recommended PAW datasets at 500 eV, and r²SCAN+rVV10 harder ones at 600 eV. The single points have real-space projectors, a dipole correction and on a metal a finer mesh of k-points than the relaxations. Smearing is Gaussian, of 0.15 eV on a metal and otherwise 0.03, and energies are extrapolated to none. At each density, rigid molecules with extended chains were packed from random starts, the learned potential PET-MAD-S with D3 relaxed and varied the best of those, and DFT relaxed the lowest few. The free molecule is the lowest of up to four conformers, with its chain extended. A second search on the potential began from the lowest arrangements of the heads and their protons that it had found with ethyl tails.", "known_errors": "This kind of calculation missed our marks against measured monolayers, each of which was compared at its measured density, or else at the one with the lowest energy per molecule. For 33 layers the change of work function was off by 0.5 to 0.6 eV (69 to 87%, by the functional), mostly too negative, which is about as poor as guessing one value. Only 8 of those were measured from a clean face, and there rev-vdW-DF2 was off by 0.4 eV (56%). The tilts of 22 were off by 23° (109%), mostly too large. The thicknesses of 13 were off by 18%, and the densities of 18 by 19%, both mostly too small. The energies are unchecked. A second, harder search of 55 random layers found a packing over 0.1 eV lower for 3 of them, by up to 0.3 eV (16%). It moved their changes of work function, which depend strongly on the packing, by about 0.14 eV (12%) on average, and by up to 1.6 eV. Finer k-points moved 16 layers' energies by at most 0.02 eV (0.3% on average). The layer is a perfect crystal with at most three molecules in its cell, on a flat face. So small a cell can space the heads unevenly, which overstates a layer's crowding. A real layer has disordered chains, domains and pinholes, and may rebuild the face, as thiolates do on Cu, Ag and Au by binding adatoms. The search started from the stated form of the head, with acidic protons free to move, so another form may be lower. No barrier to forming the layer, or to its falling apart, was calculated. The energies leave out the entropy that a gas loses on binding, and any solvent, so they don't by themselves say which density forms. ", "face": {"name": "bare α-Al₂O₃(0001)", "made": "The slab was cut from the bulk crystal, with 4 Al–O₃–Al layers, of which the lowest is held. Its back is bare and relaxed. It keeps the lattice constants of r²SCAN+rVV10, and was relaxed again in each layer's own cell."}, "molecule": {"formula": "C₆HF₅S", "smiles": "Sc1c(F)c(F)c(F)c(F)c1F", "R": "pentafluorophenyl"}, "equation": "R–SH → RS* + H*", "notation": "* marks what is on the face, and a negative energy is downhill from the clean face and the gas. The H* is on one of the face's anions. A tilt is from the face's normal, and the thickness runs from the clean face's highest atom to each molecule's highest, both other than H, and is averaged over the cell's molecules. The change of work function is that of the vacuum level over the face, against that under the slab. It leaves out band bending.", "layers": [{"molecules_per_nm²": 3.41, "area_per_molecule_Å²": 29.3, "molecules_in_the_cell": 2, "k_points": "3×3", "energy_of_the_equation_per_molecule_eV": {"rev-vdW-DF2": -1.84, "r²SCAN+rVV10": -2.07, "optB88-vdW": -2.12, "BEEF-vdW": -1.58}, "energy_per_area_in_rev-vdW-DF2_eV_per_nm²": -6.3, "tilt_of_each_tail_degrees": [74, 42], "thickness_Å": 6.5, "each_molecule's_bonds_to_the_face_Å": ["F–Al 2.08, S–Al 2.29", "S–Al 2.23"], "packings_relaxed_with_the_potential": 349, "DFT's_other_packings_above_it_eV_per_molecule": [0.03, 0.09]}, {"molecules_per_nm²": 2.56, "area_per_molecule_Å²": 39.1, "molecules_in_the_cell": 1, "k_points": "2×4", "energy_of_the_equation_per_molecule_eV": {"rev-vdW-DF2": -1.99, "r²SCAN+rVV10": -2.25, "optB88-vdW": -2.27, "BEEF-vdW": -1.68}, "energy_per_area_in_rev-vdW-DF2_eV_per_nm²": -5.1, "tilt_of_each_tail_degrees": [76], "thickness_Å": 5.5, "each_molecule's_bonds_to_the_face_Å": ["F–Al 2.08, S–Al 2.28"], "packings_relaxed_with_the_potential": 160, "DFT's_other_packings_above_it_eV_per_molecule": [0.01, 0.02]}, {"molecules_per_nm²": 2.04, "area_per_molecule_Å²": 48.9, "molecules_in_the_cell": 2, "k_points": "2×2", "energy_of_the_equation_per_molecule_eV": {"rev-vdW-DF2": -2.13, "r²SCAN+rVV10": -2.41, "optB88-vdW": -2.39, "BEEF-vdW": -1.82}, "energy_per_area_in_rev-vdW-DF2_eV_per_nm²": -4.4, "tilt_of_each_tail_degrees": [74, 91], "thickness_Å": 4.5, "each_molecule's_bonds_to_the_face_Å": ["F–Al 2.03, S–Al 2.28", "F–Al 2.01, S–Al 2.27"], "packings_relaxed_with_the_potential": 325, "DFT's_other_packings_above_it_eV_per_molecule": [0.07, 0.07, 0.15]}], "between_the_densities": {"molecules_per_nm²_with_the_lowest_energy_per_molecule": {"rev-vdW-DF2": 2.04, "r²SCAN+rVV10": 2.04, "optB88-vdW": 2.04, "BEEF-vdW": 2.04}, "one_density_is_within_0.05_eV_of_the_lowest_in_every_method": true, "energy_of_each_added_molecule_eV": {"from 2.04 to 2.56 per nm²": {"rev-vdW-DF2": -1.4, "r²SCAN+rVV10": -1.6, "optB88-vdW": -1.8, "BEEF-vdW": -1.1}, "from 2.56 to 3.41 per nm²": {"rev-vdW-DF2": -1.4, "r²SCAN+rVV10": -1.5, "optB88-vdW": -1.7, "BEEF-vdW": -1.3}}, "note": "An added molecule's energy is a small difference between two layers, which magnifies their errors several times."}, "structure_of_one_layer": {"molecules_per_nm²": 3.41, "cell_Å": [[2.695, 7.779, 0.0], [-5.39, 6.223, 0.0], [0.0, 0.0, 30.0]], "atoms_Å": ["Al -5.39 6.22 1.00 held", "O -3.37 9.93 1.14 held", "O -1.52 7.68 1.14 held", "O -4.09 7.29 1.14 held", "Al 0.90 2.59 2.00 held", "Al -2.69 6.74 2.30", "O 0.61 4.04 3.31", "O -0.22 1.63 3.31", "O -3.09 8.34 3.30", "Al 0.01 0.01 4.18", "Al 0.90 2.59 4.65", "O -0.63 3.24 5.57", "O -4.28 7.19 5.50", "O -3.20 9.83 5.48", "Al -2.71 6.75 6.54", "Al -0.02 0.03 6.80", "O -2.91 8.24 7.65", "O 0.57 4.14 7.87", "O -2.24 10.91 7.59", "Al 0.97 2.37 8.40", "Al -0.90 4.67 1.00 held", "O 1.12 8.37 1.14 held", "O -2.42 12.34 1.14 held", "O 0.40 5.74 1.14 held", "Al 0.00 7.26 2.00 held", "Al 1.80 5.19 2.30", "O -0.29 8.71 3.29", "O -1.12 6.29 3.31", "O 1.40 6.78 3.30", "Al -0.90 4.67 4.19", "Al -0.01 7.26 4.63", "O -1.52 7.89 5.51", "O 0.22 5.60 5.52", "O 1.30 8.26 5.49", "Al 1.86 5.23 6.37", "Al -0.91 4.70 6.79", "O 1.49 6.64 7.62", "O -0.27 8.97 7.67", "O -0.42 1.61 7.65", "Al -0.04 7.32 8.10", "Al -1.80 9.34 1.00 held", "O -2.47 5.26 1.14 held", "O -0.62 3.01 1.14 held", "O -0.50 10.40 1.14 held", "Al -3.59 4.15 2.00 held", "Al -1.80 2.07 2.30", "O -3.87 5.60 3.29", "O -2.01 10.96 3.30", "O -2.19 3.67 3.31", "Al -1.80 9.33 4.19", "Al -3.58 4.16 4.63", "O -2.41 12.59 5.46", "O -0.67 10.31 5.50", "O -2.29 5.14 5.55", "Al -1.81 2.03 6.42", "Al -1.82 9.36 6.79", "O -2.12 3.63 7.82", "O -3.90 5.82 7.68", "O -1.27 6.19 7.71", "Al -3.82 4.22 8.35", "S -4.09 8.66 10.66", "C -5.64 8.14 11.30", "C -6.36 7.11 10.68", "F -5.76 6.32 9.77", "C -7.67 6.83 10.99", "F -8.34 5.90 10.16", "C -8.29 7.44 12.07", "F -9.57 7.19 12.40", "C -7.53 8.33 12.83", "F -8.09 8.91 13.91", "C -6.24 8.68 12.44", "F -5.58 9.61 13.17", "S -1.62 11.43 10.45", "C -0.93 12.56 11.61", "C -1.71 13.01 12.68", "F -3.03 12.68 12.75", "C -1.18 13.77 13.72", "F -1.98 14.20 14.72", "C 0.18 14.08 13.72", "F 0.71 14.80 14.73", "C 0.97 13.65 12.66", "F 2.29 13.95 12.66", "C 0.41 12.94 11.62", "F 1.23 12.55 10.59", "H 0.87 4.77 8.56", "H -1.72 3.12 8.56"]}, "run_times": ["rev-vdW-DF2 relaxation of a molecule in VASP, with the learned potential PET-MAD-S choosing the steps (13 atoms): 239 s on 32 vCPUs (AMD EPYC).", "single points of a molecule in VASP, in rev-vdW-DF2, optB88-vdW, BEEF-vdW (13 atoms): 351 s on 32 vCPUs (AMD EPYC).", "single points of a molecule in VASP, in r²SCAN+rVV10 (13 atoms): 213 s on 32 vCPUs (AMD EPYC).", "search over packings with the learned potential PET-MAD-S and D3, 12 runs (78 to 126 atoms): 378 to 1,179 s each on 32 vCPUs (AMD EPYC, Intel Xeon).", "rev-vdW-DF2 relaxation in VASP, with the learned potential PET-MAD-S choosing the steps, 15 runs (53 to 126 atoms): 380 to 1,362 s each on 32 vCPUs (AMD EPYC, Intel Xeon).", "single points in VASP, in rev-vdW-DF2, optB88-vdW, BEEF-vdW, 5 runs (53 to 126 atoms): 295 to 1,063 s each on 32 vCPUs (AMD EPYC, Intel Xeon).", "single points in VASP, in r²SCAN+rVV10, 6 runs (40 to 126 atoms): 438 to 1,185 s each on 32 vCPUs (AMD EPYC, Intel Xeon).", "single points in VASP, in rev-vdW-DF2, with spin, 3 runs (53 to 126 atoms): 339 to 730 s each on 32 vCPUs (AMD EPYC, Intel Xeon).", "search over packings with the learned potential PET-MAD-S and D3, 6 runs (49 to 53 atoms): 164 to 329 s each on 16 vCPUs (AMD EPYC, Intel Xeon).", "rev-vdW-DF2 relaxation in VASP, with the learned potential PET-MAD-S choosing the steps, 2 runs (40 atoms): 391 to 460 s each on 16 vCPUs (AMD EPYC, Intel Xeon).", "single points in VASP, in rev-vdW-DF2, optB88-vdW, BEEF-vdW (40 atoms): 376 s on 16 vCPUs (Intel Xeon)."]}